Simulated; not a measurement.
{"formula": "Ra2SrUO6", "space_group": "P2_1/c", "property": "Bader charges", "method": {"name": "r²SCAN, with Bader's analysis of the density", "program": "our DFT code", "known_error": "In our tests on over 100 crystals, our DFT code's and VASP's mean charges of an element differed by 0.01 e in the median, and by about 0.3 e at most, in perchlorates, where our DFT code's match a calculation with all the electrons."}, "notes": ["A Bader charge is not an oxidation state: in a salt it's usually smaller, and in an alloy it also counts how the atoms share the space.", "Our own script averages the atoms' charges, and gives any maximum of the density on a bond between two like atoms of a non-metal or metalloid to those atoms.", "The values leave out spin–orbit coupling.", "The remaining notes are on the crystal's structure and ground state.", "Nearly all the compounds of Ra from which the hull is built are copies of like elements' compounds, so a missing competing phase is likelier than usual.", "Where empty 5f levels set the gap, that in r²SCAN can be far narrower than a hybrid functional's, and we haven't tested it against measurement.", "With spin–orbit coupling a gap in r²SCAN is usually too narrow, so it needn't be nearer the real one than the gap without."], "values": {"mean_charges_e": {"Ra": 1.62, "Sr": 1.6, "U": 2.92, "O": -1.29}, "mean_basin_volumes_Å3": {"Ra": 28.0, "Sr": 16.1, "U": 13.9, "O": 15.7}}, "structure": {"cell": {"a": 6.374, "b": 6.328, "c": 10.952, "beta": 125.24}, "sites": [["Ra", "4e", 0.2562, 0.018, 0.7505], ["Sr", "2a", 0, 0, 0], ["U", "2d", 0.5, 0, 0.5], ["O", "4e", 0.2005, 0.0139, 0.2725], ["O", "4e", 0.2873, 0.7073, 0.0373], ["O", "4e", 0.3369, 0.2463, 0.041]], "relaxed_in": "r²SCAN", "starting_structure": "a guess, made by putting other elements into another crystal's structure, with its cell estimated from like compounds, by learned potentials and a fit to DFT's volumes"}, "ground_state": {"method": "r²SCAN", "program": "our DFT code", "energy_above_hull_meV_per_atom": 0, "magnetic_order": "none"}, "run_times": {"this_property": ["Our DFT code, r²SCAN single point with Bader charges (20 atoms, 120 k-points): 14 s on 16 vCPUs (Intel Xeon)."]}}